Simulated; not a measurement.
{"series": "Ordered monolayers: R = 1H,1H,2H,2H-perfluorodecyl; bare TiN(100); 2.80 molecules per nm²", "what_changes": "the head", "about": "These values are gathered from the members' own records, and the series may have further members that aren't given here. A pair of members is compared in the methods that have both. The methods disagree on it if two put it in opposite orders, each by more than any stated margin, and it's otherwise too close to tell if one is within that margin. Signs are counted likewise. A percentage is null where the mean size is within the margin. Agreement between methods doesn't show that they're right.", "quantities": [{"quantity": "the energy of the equation, per molecule, in eV", "methods_and_checks": ["Plane-wave PAW DFT in VASP 6.6.1, at 0 K with no vibrations. rev-vdW-DF2 relaxed the structures, and r²SCAN+rVV10, optB88-vdW and BEEF-vdW are single points on those. These calculations missed our marks against measured monolayers, as their changes of work function are off by 69 to 87%, mostly too negative, and their energies are unchecked. A second, harder search of 55 random layers found a packing over 0.1 eV lower for 3 of them, by up to 0.3 eV (16%). It moved their changes of work function, which depend strongly on the packing, by about 0.14 eV (12%) on average, and by up to 1.6 eV."], "members": [{"member": "R–COOH → RCOO* + ½ H₂", "rev-vdW-DF2": -2.83, "r²SCAN+rVV10": -3.21, "optB88-vdW": -3.44, "BEEF-vdW": -2.87}, {"member": "R–C≡CH → RCC* + ½ H₂", "rev-vdW-DF2": -0.98, "r²SCAN+rVV10": -1.28, "optB88-vdW": -1.54, "BEEF-vdW": -0.98}, {"member": "R–NH₂ → RNH₂*", "rev-vdW-DF2": -1.55, "r²SCAN+rVV10": -1.77, "optB88-vdW": -2.04, "BEEF-vdW": -1.49}, {"member": "R–OH → RO* + ½ H₂", "rev-vdW-DF2": -1.85, "r²SCAN+rVV10": -2.19, "optB88-vdW": -2.44, "BEEF-vdW": -1.97}, {"member": "R–PO(OH)₂ → RPO₃* + H₂", "rev-vdW-DF2": -3.75, "r²SCAN+rVV10": -4.27, "optB88-vdW": -4.47, "BEEF-vdW": -3.73}, {"member": "R–PO(OH)₂ → RPO₃H* + ½ H₂", "rev-vdW-DF2": -3.35, "r²SCAN+rVV10": -3.81, "optB88-vdW": -4.01, "BEEF-vdW": -3.4}, {"member": "R–SH → RS* + ½ H₂", "rev-vdW-DF2": -1.87, "r²SCAN+rVV10": -2.16, "optB88-vdW": -2.42, "BEEF-vdW": -1.84}, {"member": "R–SO₃H → RSO₃* + ½ H₂", "rev-vdW-DF2": -3.37, "r²SCAN+rVV10": -3.84, "optB88-vdW": -4.04, "BEEF-vdW": -3.39}], "agreement": {"margin": 0.1, "all methods": {"on_each_member's_sign": {"agree": 8, "disagree": 0}, "on_each_pair's_order": {"agree": 26, "disagree": 0, "too_close_to_tell": 2}}, "r²SCAN+rVV10 against rev-vdW-DF2": {"on_each_member's_sign": {"agree": 8, "disagree": 0}, "on_each_pair's_order": {"agree": 26, "disagree": 0, "too_close_to_tell": 2}, "mean_difference": -0.372, "mean_absolute_difference_as_percent_of_the_mean_size": 15.2, "mean_absolute_difference_in_changes_between_members_as_percent_of_their_mean_size": 10.4}, "optB88-vdW against rev-vdW-DF2": {"on_each_member's_sign": {"agree": 8, "disagree": 0}, "on_each_pair's_order": {"agree": 26, "disagree": 0, "too_close_to_tell": 2}, "mean_difference": -0.606, "mean_absolute_difference_as_percent_of_the_mean_size": 24.8, "mean_absolute_difference_in_changes_between_members_as_percent_of_their_mean_size": 7.5}, "BEEF-vdW against rev-vdW-DF2": {"on_each_member's_sign": {"agree": 8, "disagree": 0}, "on_each_pair's_order": {"agree": 26, "disagree": 0, "too_close_to_tell": 2}, "mean_difference": -0.015, "mean_absolute_difference_as_percent_of_the_mean_size": 1.7, "mean_absolute_difference_in_changes_between_members_as_percent_of_their_mean_size": 5.5}}}, {"quantity": "the change of work function, in eV"}]}